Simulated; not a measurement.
{"property": "local vibrational modes of a defect", "host": "rhombohedral LaAlO₃", "formula": "LaAlO3", "defect": "N on a site of O paired with Si on a site of Al", "symbol": "N_O–Si_Al", "charge": "+4", "space_group_of_the_host": "R-3c", "series": ["Local modes of Si on a site of Al paired with another defect, in rhombohedral LaAlO₃", "Local modes of N_O–Si_Al in rhombohedral LaAlO₃, by charge", "Local modes of N_O–Si_Al(+4) across hosts"], "method": "Every value is calculated by DFT, and not measured, in the plane-wave PAW program VASP 6.6.1, and is in the meta-GGA r²SCAN unless it's under another method's name. The cell has 80 sites, on the lattice of r²SCAN in our DFT code, with one mean-value k-point, a cutoff of 500 eV and the PAW files Al, La_GW, N_GW_new, O_GW_new and Si. Its charge has a uniform background, and its forces no correction for that. Each run began with a rough one in PBEsol, from neutral atoms, whose mismatch in charge can set off a BRMIX warning there. The form and spin that it starts from were the lowest at this charge in HSE06, in a search of many sites, shapes and spins in our DFT code, on an earlier build, in which this charge is stable for some Fermi levels. That leaves out states whose carrier spreads into the host's bands. Such a search misses a lower form in about 4% of cases. r²SCAN relaxed that start, and moved each light atom (Si#2 and N#1) by ±0.02 Å along three axes. The other force constants began as the perfect supercell's in r²SCAN, with guessed springs for new bonds. Those that a local mode needs were then calculated, by further moves along it, until at least 95% of it lay along calculated moves. That analysis is by our own code. To compare methods, the screened hybrid HSE06 and the GGAs PBEsol and RPBE were each set to relax the defect in that cell, and to move it there along the highest of those modes, up to three (only the highest of a degenerate set), allowing for a small change in their shape. All keep that one lattice. Each method's own would change its values. There is no dispersion term, spin–orbit coupling, temperature or zero-point expansion of the lattice.", "lab_check": "For modes of heavier atoms, r²SCAN passed a check against 45 measured lines in semiconductors, with none in an oxide. It found no mode for one. Its harmonic values of the rest were 2.0% off on average and 9% at worst, and its changes between defects in one host were 8% off, with the right sign in 269 of the 270 that were over 3%. HSE06 was about 2% off, and PBEsol and RPBE 3 to 4% too low. Over both H and heavier atoms, 45 isotope shifts were 4.6% off. Most of the measured lines were read in abstracts, reviews and tables, and no mode in a gap of the host's bands was among them.", "known_error": "In 95 defects in oxides, nitrides and other crystals with wide gaps, a cell of about twice this size changed local modes by 0.5% on average and 2.6% at most, but for one that relaxed otherwise. A 2×2×2 k-mesh changed those of about 120 defects by 0.2% on average and 3% at most. Harder PAW files at 950 eV changed 115 defects' modes by 0.5% on average and 7% at most. Moving every atom changed three defects' by at most 0.2%. A mode near a band's edge can count as local in one cell and not in another, and one can be missed if it's weakly localised, above all in a gap, or if it lies mostly on a displaced neighbour. Under 1,000 cm⁻¹ HSE06's values, which come from its forces, are now and then rough. ", "definitions": "A local mode here lies outside the perfect crystal's phonon bands (over 1% above their top, or in a gap and 2.5% clear of them), and has at least 30% of its kinetic energy on the light atoms and their neighbours. The defect's other atoms may have modes of their own, which are given apart, and only where they were calculated and lie over 2% above the bands. The point group is that of the atoms within about 3 Å of the defect, to 0.05 Å. Modes that it makes degenerate are given as one, at their mean, since the cell's shape and its k-points can split them, and can lower the point group too. Wavenumbers are harmonic unless they're called anharmonic, and are for each element's commonest isotope. Whether a mode shows in infrared absorption or Raman scattering isn't calculated. A light atom's force constants and own wavenumbers are with every other atom held, along its three principal axes, and aren't lines of a spectrum. Its quartiles are those of the wavenumbers among which its kinetic energy along that axis is shared once all atoms move. Inside the host's bands these are rough, since they rest mostly on the perfect crystal's force constants, and are no sharp lines. A small v is a vacancy.", "structure_in_r²SCAN": {"shape": "One N lies between the sites, with 2 O at 1.45 to 1.47 Å, 1 Si at 1.72 Å and 3 La at 2.51 to 3.21 Å. One Si lies 0.62 Å from a 6-fold site of Al, with 3 O at 1.60 Å and 1 N at 1.72 Å. A 6-fold site of O is empty, 1.55 Å from the N and 2.27 Å from the Si. Those two atoms are 1.72 Å apart.", "point_group": "C1", "atoms_Å": {"N#1": "0.000 0.000 0.000", "Si#2": "1.541 0.447 0.625", "O#3": "-0.176 1.190 -0.811", "O#4": "0.593 -1.072 -0.804", "O#5": "2.527 0.894 -0.554", "O#6": "2.174 -0.757 1.472", "O#7": "1.194 1.689 1.578", "La#8": "-1.842 -1.476 -0.845", "La#9": "-1.741 1.834 1.457", "La#10": "1.047 0.221 -3.024"}, "largest_force_left_eV/Å": 0.007}, "electrons_in_r²SCAN": {"net_spin_μB": 0, "least_gap_within_one_spin_at_the_k_point_eV": 4.31, "energies_of_other_net_spins_above_it_unrelaxed_eV": {"2 μB": 4.21}}, "top_of_the_host's_phonon_bands_in_r²SCAN": "767 cm⁻¹, from the force constants of a perfect cell of 160 sites. Those lack the long-range field of the longest longitudinal optical waves, which may lie higher, or in a gap. Without that field a gap among the optical bands can also close, and a mode in it then isn't listed.", "local_modes": [{"r²SCAN_wavenumber_cm⁻¹": 1040, "degeneracy": 1, "lies": "36% above the host's phonon bands", "shares_of_its_kinetic_energy": {"Si#2": 0.36, "O#5": 0.34, "O#7": 0.13, "N#1": 0.12}, "moves_for_a_longest_of_1": {"N#1": "0.39 0.19 0.49", "Si#2": "-0.62 0.05 0.48", "O#3": "-0.05 0.10 -0.16", "O#4": "0.06 -0.12 -0.15", "O#5": "0.62 0.30 -0.72", "O#6": "0.05 -0.05 0.04", "O#7": "0.13 -0.48 -0.37"}, "changes_of_bonds_with_those_moves": {"Si#2–O#5": 1.72, "Si#2–O#6": 0.11, "Si#2–O#7": -1.07, "N#1–Si#2": -0.94, "N#1–O#3": 0.34, "N#1–O#4": 0.44, "N#1–La#8": 0.57, "N#1–La#9": -0.13, "N#1–La#10": 0.32}, "direction_of_Si#2's_move": "52° from the c axis", "isotopes_in_r²SCAN": [{"change": "³⁰Si in place of ²⁸Si at Si#2", "wavenumber_cm⁻¹": 1027, "shift_cm⁻¹": -12.4}, {"change": "¹⁵N in place of ¹⁴N at N#1", "wavenumber_cm⁻¹": 1037, "shift_cm⁻¹": -3.0}, {"change": "¹⁸O in place of ¹⁶O at O#5", "wavenumber_cm⁻¹": 1030, "shift_cm⁻¹": -9.7}], "by_method_cm⁻¹": {"r²SCAN": 1040, "HSE06": 1058, "PBEsol": 1015, "RPBE": 1018}, "methods'_range_as_%_of_their_mean": 4.1}, {"r²SCAN_wavenumber_cm⁻¹": 1024, "degeneracy": 1, "lies": "34% above the host's phonon bands", "shares_of_its_kinetic_energy": {"Si#2": 0.37, "O#6": 0.26, "O#7": 0.24, "O#5": 0.1}, "moves_for_a_longest_of_1": {"N#1": "-0.07 0.14 -0.07", "Si#2": "-0.10 0.87 -0.24", "O#3": "0.03 -0.10 0.08", "O#5": "-0.37 -0.20 0.44", "O#6": "0.41 -0.73 0.54", "O#7": "0.17 -0.78 -0.56"}, "changes_of_bonds_with_those_moves": {"Si#2–O#5": -0.97, "Si#2–O#6": 1.82, "Si#2–O#7": -1.53, "N#1–Si#2": 0.1, "N#1–O#3": -0.3, "N#1–O#4": 0.12}, "direction_of_Si#2's_move": "75° from the c axis", "isotopes_in_r²SCAN": [{"change": "³⁰Si in place of ²⁸Si at Si#2", "wavenumber_cm⁻¹": 1011, "shift_cm⁻¹": -12.4}], "by_method_cm⁻¹": {"r²SCAN": 1024, "HSE06": 1035, "PBEsol": 1000, "RPBE": 1002}, "methods'_range_as_%_of_their_mean": 3.5}, {"r²SCAN_wavenumber_cm⁻¹": 1010, "degeneracy": 1, "lies": "32% above the host's phonon bands", "motion": "It's shared by N#1 and Si#2.", "shares_of_its_kinetic_energy": {"N#1": 0.3, "Si#2": 0.29, "O#7": 0.2, "O#6": 0.14, "O#3": 0.03}, "moves_for_a_longest_of_1": {"N#1": "-0.75 -0.23 -0.63", "Si#2": "0.39 0.13 0.56", "O#3": "0.10 -0.15 0.20", "O#4": "-0.03 0.13 0.16", "O#5": "0.08 0.05 -0.12", "O#6": "-0.29 0.45 -0.35", "O#7": "0.11 -0.60 -0.46"}, "changes_of_bonds_with_those_moves": {"Si#2–O#5": 0.29, "Si#2–O#6": -0.98, "Si#2–O#7": -1.11, "N#1–Si#2": 1.54, "N#1–O#3": -0.5, "N#1–O#4": -0.4, "N#1–La#8": -0.89, "N#1–La#10": -0.33}, "direction_of_N#1's_move": "51° from the c axis", "isotopes_in_r²SCAN": [{"change": "³⁰Si in place of ²⁸Si at Si#2", "wavenumber_cm⁻¹": 1000, "shift_cm⁻¹": -9.9}, {"change": "¹⁵N in place of ¹⁴N at N#1", "wavenumber_cm⁻¹": 1000, "shift_cm⁻¹": -10.2}], "by_method_cm⁻¹": {"r²SCAN": 1010, "HSE06": 1027, "PBEsol": 985, "RPBE": 982}, "methods'_range_as_%_of_their_mean": 4.5}, {"r²SCAN_wavenumber_cm⁻¹": 934, "degeneracy": 1, "lies": "22% above the host's phonon bands", "shares_of_its_kinetic_energy": {"N#1": 0.27, "O#5": 0.22, "O#6": 0.21, "O#7": 0.11, "O#3": 0.09, "O#4": 0.07}, "moves_for_a_longest_of_1": {"N#1": "0.28 0.11 0.95", "Si#2": "0.15 -0.06 0.02", "O#3": "-0.10 0.36 -0.39", "O#4": "0.17 -0.27 -0.33", "O#5": "-0.52 -0.25 0.60", "O#6": "-0.33 0.61 -0.45", "O#7": "0.10 -0.46 -0.35"}, "changes_of_bonds_with_those_moves": {"Si#2–O#5": -0.9, "Si#2–O#6": -0.94, "Si#2–O#7": -0.51, "N#1–Si#2": -0.5, "N#1–O#3": 1.01, "N#1–O#4": 0.93, "N#1–La#8": 0.6, "N#1–La#9": -0.37, "N#1–La#10": 0.8}, "direction_of_N#1's_move": "18° from the c axis", "isotopes_in_r²SCAN": [{"change": "¹⁵N in place of ¹⁴N at N#1", "wavenumber_cm⁻¹": 924, "shift_cm⁻¹": -9.7}]}, {"r²SCAN_wavenumber_cm⁻¹": 867, "degeneracy": 1, "lies": "13% above the host's phonon bands", "shares_of_its_kinetic_energy": {"N#1": 0.45, "O#3": 0.17, "O#4": 0.12, "Si#2": 0.08, "O#6": 0.08, "O#7": 0.04, "O#5": 0.04}, "moves_for_a_longest_of_1": {"N#1": "-0.84 -0.33 0.43", "Si#2": "0.24 0.14 0.09", "O#3": "-0.08 0.42 -0.39", "O#4": "0.13 -0.31 -0.35", "O#5": "0.15 0.07 -0.20", "O#6": "0.13 -0.31 0.20", "O#7": "-0.07 0.21 0.16"}, "changes_of_bonds_with_those_moves": {"Si#2–O#5": 0.14, "Si#2–O#6": 0.35, "Si#2–O#7": 0.17, "N#1–Si#2": 0.96, "N#1–O#3": 0.98, "N#1–O#4": 0.81, "N#1–La#8": -0.68, "N#1–La#9": -0.51, "N#1–La#10": 0.7}, "direction_of_N#1's_move": "64° from the c axis", "isotopes_in_r²SCAN": [{"change": "³⁰Si in place of ²⁸Si at Si#2", "wavenumber_cm⁻¹": 865, "shift_cm⁻¹": -2.4}, {"change": "¹⁵N in place of ¹⁴N at N#1", "wavenumber_cm⁻¹": 854, "shift_cm⁻¹": -13.2}]}], "modes_above_the_bands_on_the_defect's_other_atoms": [{"r²SCAN_wavenumber_cm⁻¹": 836, "atom_with_the_largest_share": "O (45%), 5.2 Å from the nearest light atom, with Al at 1.77 Å, Al at 1.88 Å, La at 2.57 Å, La at 2.61 Å and La at 2.77 Å"}], "light_atoms_in_r²SCAN": [{"atom": "Si#2", "neighbours_Å": {"O#5": 1.6, "O#6": 1.603, "O#7": 1.604, "N#1": 1.722}, "principal_axes": [{"axis": "0.71 0.21 -0.67", "force_constant_eV/Å²": 52.9, "own_wavenumber_cm⁻¹": 717, "quartiles_cm⁻¹": [370, 490, 1040]}, {"axis": "0.54 -0.77 0.33", "force_constant_eV/Å²": 50.6, "own_wavenumber_cm⁻¹": 701, "quartiles_cm⁻¹": [350, 480, 1020]}, {"axis": "0.45 0.60 0.67", "force_constant_eV/Å²": 44.5, "own_wavenumber_cm⁻¹": 657, "quartiles_cm⁻¹": [330, 470, 1010]}]}, {"atom": "N#1", "neighbours_Å": {"O#3": 1.452, "O#4": 1.466, "Si#2": 1.722, "La#8": 2.507, "La#9": 2.918, "La#10": 3.208}, "principal_axes": [{"axis": "-0.71 -0.30 -0.63", "force_constant_eV/Å²": 37.2, "own_wavenumber_cm⁻¹": 850, "quartiles_cm⁻¹": [540, 930, 1010]}, {"axis": "-0.60 -0.19 0.77", "force_constant_eV/Å²": 22.8, "own_wavenumber_cm⁻¹": 666, "quartiles_cm⁻¹": [340, 590, 870]}, {"axis": "0.36 -0.93 0.04", "force_constant_eV/Å²": 15.5, "own_wavenumber_cm⁻¹": 549, "quartiles_cm⁻¹": [230, 510, 740]}]}], "bonds_by_method_Å": {"mean from Si#2 to O#5, O#6 and O#7": {"r²SCAN": 1.602, "HSE06": 1.6, "PBEsol": 1.613, "RPBE": 1.613}, "mean from N#1 to O#3 and O#4": {"r²SCAN": 1.458, "HSE06": 1.431, "PBEsol": 1.451, "RPBE": 1.471}}, "host_crystal": {"primitive_cell_Å": ["-2.6844 1.5498 4.3704", "-2.6844 -1.5498 -4.3704", "0.0000 -3.0997 4.3704"], "supercell_matrices": {"80 sites": [[0, 0, 2], [2, 0, 0], [0, 2, 0]]}}, "run_times": ["r²SCAN relaxation, force constants and local modes, in VASP, in the small cell, begun again by direct minimisation as density mixing had failed (80 atoms): 31,575 s on 16 vCPUs (AMD EPYC).", "HSE06 relaxation and displacements, in VASP, in the small cell (80 atoms): 4,616 s on 32 vCPUs (Intel Xeon).", "PBEsol relaxation and displacements, in VASP, in the small cell (80 atoms): 1,562 s on 16 vCPUs (Intel Xeon).", "RPBE relaxation and displacements, in VASP, in the small cell (80 atoms): 2,022 s on 16 vCPUs (AMD EPYC).", "r²SCAN single point at another spin, in VASP, in the small cell (80 atoms): 588 s on 16 vCPUs (AMD EPYC)."]}